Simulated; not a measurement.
{"series": "Paramagnetic defects on a site of P in zinc-blende InP, at the charge -1", "what_changes": "what is there (a small v is a vacancy)", "about": "These values are gathered from the members' own records, and the series may have further members that aren't given here. A pair of members is compared in the methods that have both. The methods disagree on it if two put it in opposite orders, each by more than any stated margin, and it's otherwise too close to tell if one is within that margin. Signs are counted likewise. A percentage is null where the mean size is within the margin. Agreement between methods doesn't show that they're right.", "quantities": [{"quantity": "the principal hyperfine coupling of ¹¹⁵In, for the shell and along the axis where it's largest in HSE06, in MHz", "methods_and_checks": ["These are calculated by DFT in VASP, in HSE06, a dielectric-dependent PBE0, r²SCAN and PBEsol, all at HSE06's static structure, with no spin–orbit coupling. Even in the hybrids, a small isotropic part can be off by tens of per cent or more for that reason, as each record's tests on radicals show. Each cell has one k-point. For the same spin density a coupling goes as 1/S. Against measured couplings, HSE06's median error in size was 7% for nuclei other than transition-metal guests' own, which passed our check, and 39% for those, which missed it: d³ and d⁵ ions were too small, and the d⁷ and d⁸ ions of Co, Ni and Cu too large."], "members": [{"member": "Ga_P, S = 1/2", "HSE06": 1195.0, "DD-PBE0": 1078.0, "r²SCAN": 1050.0, "PBEsol": 966.0}, {"member": "In_P, S = 1/2", "HSE06": 1218.0, "DD-PBE0": 1113.0, "r²SCAN": 1117.0, "PBEsol": 1001.0}], "agreement": {"margin": 1.0, "all methods": {"on_each_member's_sign": {"agree": 2, "disagree": 0}, "on_each_pair's_order": {"agree": 1, "disagree": 0}}, "DD-PBE0 against HSE06": {"on_each_member's_sign": {"agree": 2, "disagree": 0}, "on_each_pair's_order": {"agree": 1, "disagree": 0}, "mean_difference": -111.0, "mean_absolute_difference_as_percent_of_the_mean_size": 9.2, "mean_absolute_difference_in_changes_between_members_as_percent_of_their_mean_size": 52.2}, "r²SCAN against HSE06": {"on_each_member's_sign": {"agree": 2, "disagree": 0}, "on_each_pair's_order": {"agree": 1, "disagree": 0}, "mean_difference": -123.0, "mean_absolute_difference_as_percent_of_the_mean_size": 10.2, "mean_absolute_difference_in_changes_between_members_as_percent_of_their_mean_size": 191.3}, "PBEsol against HSE06": {"on_each_member's_sign": {"agree": 2, "disagree": 0}, "on_each_pair's_order": {"agree": 1, "disagree": 0}, "mean_difference": -223.0, "mean_absolute_difference_as_percent_of_the_mean_size": 18.5, "mean_absolute_difference_in_changes_between_members_as_percent_of_their_mean_size": 52.2}}}, {"quantity": "the principal hyperfine coupling of ³¹P, for the shell and along the axis where it's largest in HSE06, in MHz", "methods_and_checks": ["These are calculated by DFT in VASP, in HSE06, a dielectric-dependent PBE0, r²SCAN and PBEsol, all at HSE06's static structure, with no spin–orbit coupling. Even in the hybrids, a small isotropic part can be off by tens of per cent or more for that reason, as each record's tests on radicals show. Each cell has one k-point. For the same spin density a coupling goes as 1/S. Against measured couplings, HSE06's median error in size was 7% for nuclei other than transition-metal guests' own, which passed our check, and 39% for those, which missed it: d³ and d⁵ ions were too small, and the d⁷ and d⁸ ions of Co, Ni and Cu too large."], "members": [{"member": "Ga_P, S = 1/2", "HSE06": 126.0, "DD-PBE0": 119.0, "r²SCAN": 134.0, "PBEsol": 116.0}, {"member": "In_P, S = 1/2", "HSE06": 123.0, "DD-PBE0": 118.0, "r²SCAN": 133.0, "PBEsol": 115.0}], "agreement": {"margin": 1.0, "all methods": {"on_each_member's_sign": {"agree": 2, "disagree": 0}, "on_each_pair's_order": {"agree": 0, "disagree": 0, "too_close_to_tell": 1}}, "DD-PBE0 against HSE06": {"on_each_member's_sign": {"agree": 2, "disagree": 0}, "on_each_pair's_order": {"agree": 0, "disagree": 0, "too_close_to_tell": 1}, "mean_difference": -6.0, "mean_absolute_difference_as_percent_of_the_mean_size": 4.8, "mean_absolute_difference_in_changes_between_members_as_percent_of_their_mean_size": 66.7}, "r²SCAN against HSE06": {"on_each_member's_sign": {"agree": 2, "disagree": 0}, "on_each_pair's_order": {"agree": 0, "disagree": 0, "too_close_to_tell": 1}, "mean_difference": 9.0, "mean_absolute_difference_as_percent_of_the_mean_size": 7.2, "mean_absolute_difference_in_changes_between_members_as_percent_of_their_mean_size": 66.7}, "PBEsol against HSE06": {"on_each_member's_sign": {"agree": 2, "disagree": 0}, "on_each_pair's_order": {"agree": 0, "disagree": 0, "too_close_to_tell": 1}, "mean_difference": -9.0, "mean_absolute_difference_as_percent_of_the_mean_size": 7.2, "mean_absolute_difference_in_changes_between_members_as_percent_of_their_mean_size": 66.7}}}]}